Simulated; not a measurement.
{"material": "P4/nmm BiOBr(001) on F-43m InAs(100)", "family": "junctions of semiconductors and insulators", "design": {"substrate": "InAs", "film": "BiOBr", "fit": 1}, "method": "One abrupt interface between two stoichiometric slabs in vacuum, at 0 K, with the film strained to the substrate. Indices are on the axes of each space group's standard setting. Each crystal was relaxed beforehand in r²SCAN+rVV10 in VASP. The learned potential PET-MAD ranked its faces and endings, and with D3 chose the arrangement, and but for magnetic metals and some other magnets set the film's thinning and inner displacements and each slab's far face, which DFT holds as they are. r²SCAN+rVV10 in our DFT code (PAW, 480 eV, dipole correction) relaxed up to 6 Å on each side of the interface, and the same atoms of each slab alone, for up to three pairs of endings. The values are those of the pair with the highest work of separation less the cost of its two cuts, which is the potential's less what the bare slabs gain in DFT. Band edges are those of the unstrained bulk crystals in HSE06, plus any spin–orbit shift, lined up by the atoms' potentials in each slab's middle, and followed to the interface along any field there. The spin–orbit shifts of InAs and BiOBr are HSE06's own, on that build. They're how far the whole zone's edges move, against the mean potential, when the coupling is turned on.", "check_against_measurements": {"summary": "The valence offsets were compared with published measurements on 103 pairs, whatever face was measured, and the conduction offsets on 40, many of them derived from measured gaps. They were 0.91 and 0.93 eV off (root mean square). Half of the valence offsets were within 0.38 eV, but 19 missed by over 1 eV, and the worst by 3.9 eV. Sorted afterwards, those with a face that is said to be made neutral by a partly filled plane, or with a warning of a field, did no better than predicting no change, and those with a gap of over 6 eV were about 1.2 eV off. The work and the dipole are unchecked. About a fifth of the library was added after this comparison: most of its magnets, ordered alloys and semimetals, every crystal of over 24 atoms, and those with Pr, Nd or a noble gas.", "properties": {"valence offset": {"bar": "missed, with a mean error in a change of 0.92 eV, against a bar of 0.35 and 1.76 for predicting no change", "least_change_taken_as_resolved": "0.95 eV"}, "conduction offset": {"bar": "missed, with a mean error in a change of 0.70 eV, against a bar of 0.35 and 1.42 for predicting no change", "least_change_taken_as_resolved": "0.95 eV"}}}, "known_limit": "Our DFT code often warns that a k-mesh, which is shifted off Γ, lacks the crystal's symmetry. For 107 bulk crystals with that warning, the HSE06 gaps were within 0.1 eV of VASP's. Its effect on the slabs is untested.", "warnings": ["Nothing tests how far the two crystals would react in time, or whether this interface could be grown. Other faces, endings or oxygen contents can give very different values."], "caution": "Some of these results are doubtful; see the notes after them.", "substrate": {"formula": "InAs", "space_group": "F-43m", "lattice_lengths_A": [6.088, 6.088, 6.088], "face": "(100)", "cells_in_the_ending": 2, "outer_planes_before_relaxing": "In, As₂ at 1.5 Å", "on_the_relaxed_bare_face": "each element's outermost atom lies at a depth of 0.0 Å for In and 0.2 Å for As", "hse06_gap_eV": 0.27, "r2scan_rvv10_gap_without_spin_orbit_coupling_eV": 0.12, "spin_orbit_coupling_included": true, "bare_ionisation_energy_eV": 4.77, "bare_electron_affinity_eV": 4.5}, "film": {"formula": "BiOBr", "space_group": "P4/nmm", "lattice_lengths_A": [3.926, 3.926, 8.146], "face": "(001)", "cells_in_the_ending": 1, "outer_planes_before_relaxing": "Br, Bi at 1.5 Å, O₂ at 2.8 Å", "on_the_relaxed_bare_face": "each element's outermost atom lies at a depth of 0.0 Å for Br, 1.6 Å for Bi and 2.9 Å for O", "note": "The lattice lengths are the unstrained crystal's, and the bare levels the strained film's.", "hse06_gap_eV": 2.68, "r2scan_rvv10_gap_without_spin_orbit_coupling_eV": 2.52, "spin_orbit_coupling_included": true, "bare_ionisation_energy_eV": 7.74, "bare_electron_affinity_eV": 5.06}, "fit": "5 cells of BiOBr(001) on 4 of InAs(100), with [2-10] along [01-1], in 74.1 Å² and 154 atoms; the film is strained by −1.9% and −1.9% in the plane and +3.1% along its normal", "values": {"valence_offset_eV": null, "conduction_offset_eV": null, "work_of_separation_J_per_m2": 0.22, "shortest_distance_across_A": 3.38, "interface_dipole_eV": null, "alignment": null}, "standard_errors": {"valence_offset_eV": null, "conduction_offset_eV": null, "interface_dipole_eV": null}, "definitions": {"valence_offset_eV": "The film's valence edge less the substrate's.", "conduction_offset_eV": "The film's conduction edge less the substrate's.", "work_of_separation_J_per_m2": "The energy to part the interface into two relaxed slabs, with the film still strained.", "shortest_distance_across_A": "The shortest distance between an atom of the substrate and one of the film.", "interface_dipole_eV": "How far joining raises the film's levels against the substrate's, from where a common vacuum level puts them.", "standard_errors": "Rough allowances for tied endings, a field in a slab, charge in r²SCAN's bands or a semimetal's gap on the k-mesh. They aren't statistical, and leave out the method's own error."}, "search": ["the learned potential PET-MAD, with D3's dispersion, relaxed 32 placings of 2 pairs of endings, and has a work of separation of 0.29 J/m² for this one", "InAs(100) is made neutral by a partly filled outer plane, and ends, before relaxing and in 2 cells of its face, in In, As₂ at 1.5 Å", "BiOBr ends, before relaxing and in one cell of its face, in Br, Bi at 1.5 Å, O₂ at 2.8 Å"], "other_endings": null, "bonding": "shortest distance across 3.38 Å (Br–In, the film's atom first); contacts within 1.17 times their covalent radii and 0.7 Å of both atoms' shortest: none", "structure": {"cell_A": [[0.0, 8.609, 0.0], [-8.609, 0.0, 0.0], [0.0, 0.0, 61.44]], "symbols": "In As As In In As As In In As As In In As As In In As As In In As As In In As As In In As As In In As As In In As As In In As As In In As As In In As As In In As As In In As As In In As As In Br Bi O O Bi Br Br Bi O O Bi Br Br Bi O O Bi Br Br Bi O O Bi Br Br Bi O O Bi Br Br Bi O O Bi Br Br Bi O O Bi Br Br Bi O O Bi Br Br Bi O O Bi Br Br Bi O O Bi Br Br Bi O O Bi Br Br Bi O O Bi Br Br Bi O O Bi Br Br Bi O O Bi Br Br Bi O O Bi Br", "substrate_atoms": 64, "positions_from_the_learned_potential_A": [[-4.3, 4.3, 6.97], [-6.79, 4.31, 7.09], [-1.81, 4.31, 7.09], [-2.15, 6.46, 8.7], [-2.15, 2.15, 8.69], [-0.0, 2.15, 10.23], [-8.61, 6.46, 10.23], [-4.3, 4.3, 11.74], [-0.0, 4.3, 11.74], [-6.46, 4.3, 13.26], [-2.15, 4.3, 13.26], [-6.46, 2.15, 14.78], [-2.15, 2.15, 14.78], [-0.0, 2.15, 16.31], [0.0, 6.46, 16.31], [-4.3, 4.3, 17.83], [0.0, 4.3, 17.83], [-6.46, 4.3, 19.35], [-2.15, 4.3, 19.35], [-6.46, 2.15, 20.87], [-6.46, 6.46, 20.87], [0.0, 2.15, 22.39], [0.0, 6.46, 22.39], [-4.3, 4.3, 23.92], [0.0, 4.3, 23.92], [-6.46, 4.29, 25.41], [-2.15, 4.3, 25.42], [-2.15, 6.46, 26.96], [-2.16, 2.15, 26.98], [-0.0, 1.77, 28.55], [-8.59, 6.74, 28.51], [-8.5, 4.26, 28.97], [-8.6, 8.61, 6.97], [-2.49, 0.0, 7.09], [-6.11, 0.0, 7.09], [-6.46, 2.16, 8.7], [-6.46, 6.46, 8.69], [-4.3, 6.45, 10.23], [-4.3, 2.16, 10.23], [-0.0, 8.61, 11.74], [-4.3, 8.61, 11.74], [-2.15, 0.0, 13.26], [-6.46, 8.61, 13.26], [-2.15, 6.46, 14.78], [-6.46, 6.46, 14.78], [-4.3, 6.46, 16.31], [-4.3, 2.15, 16.31], [0.0, 0.0, 17.83], [-4.3, 0.0, 17.83], [-2.15, 0.0, 19.35], [-6.46, 0.0, 19.35], [-2.15, 6.46, 20.87], [-2.15, 2.15, 20.87], [-4.3, 6.46, 22.39], [-4.3, 2.15, 22.39], [0.0, 0.0, 23.92], [-4.3, 0.0, 23.92], [-2.16, 0.01, 25.42], [-6.45, 0.01, 25.41], [-6.46, 2.15, 26.97], [-6.46, 6.45, 26.92], [-4.32, 6.17, 28.51], [-4.31, 2.53, 28.54], [-4.41, 0.05, 28.97], [-3.02, 8.2, 54.47], [-2.16, 2.17, 52.84], [-3.88, 1.31, 51.58], [-1.3, 0.45, 51.58], [-3.02, 8.2, 50.3], [-2.16, 2.17, 48.72], [-3.02, 8.2, 46.06], [-2.16, 2.17, 44.47], [-3.88, 1.31, 43.19], [-1.3, 0.45, 43.19], [-3.02, 8.2, 41.91], [-2.16, 2.17, 40.32], [-3.02, 8.2, 37.66], [-2.16, 2.17, 36.12], [-3.89, 1.31, 34.82], [-1.3, 0.45, 34.83], [-3.01, 8.18, 33.58], [-2.16, 2.17, 31.91], [-8.19, 1.31, 54.47], [-7.33, 3.9, 52.84], [-0.44, 3.03, 51.58], [-6.47, 2.17, 51.58], [-8.19, 1.31, 50.3], [-7.33, 3.89, 48.72], [-8.19, 1.31, 46.06], [-7.32, 3.89, 44.47], [-0.44, 3.03, 43.19], [-6.47, 2.17, 43.19], [-8.19, 1.31, 41.91], [-7.33, 3.89, 40.32], [-8.19, 1.31, 37.66], [-7.32, 3.88, 36.1], [-0.44, 3.03, 34.82], [-6.47, 2.17, 34.8], [-8.22, 1.3, 33.57], [-7.33, 3.95, 31.79], [-1.3, 4.76, 54.47], [-0.44, 7.34, 52.84], [-2.16, 6.48, 51.58], [-8.19, 5.62, 51.58], [-1.3, 4.76, 50.3], [-0.44, 7.34, 48.72], [-1.3, 4.75, 46.06], [-0.44, 7.34, 44.47], [-2.16, 6.48, 43.19], [-8.19, 5.61, 43.19], [-1.3, 4.75, 41.91], [-0.44, 7.34, 40.32], [-1.3, 4.75, 37.66], [-0.43, 7.33, 36.12], [-2.16, 6.47, 34.85], [-8.18, 5.61, 34.83], [-1.32, 4.77, 33.58], [-0.48, 7.36, 31.98], [-6.47, 6.48, 54.47], [-5.61, 0.45, 52.84], [-7.33, 8.2, 51.58], [-4.75, 7.34, 51.58], [-6.47, 6.48, 50.3], [-5.6, 0.45, 48.72], [-6.46, 6.47, 46.06], [-5.6, 0.45, 44.47], [-7.33, 8.2, 43.19], [-4.74, 7.34, 43.19], [-6.47, 6.48, 41.91], [-5.6, 0.45, 40.32], [-6.46, 6.47, 37.66], [-5.61, 0.46, 36.1], [-7.33, 8.2, 34.81], [-4.75, 7.34, 34.83], [-6.47, 6.48, 33.57], [-5.6, 0.39, 31.79], [-4.74, 3.03, 54.47], [-3.88, 5.62, 52.84], [-5.6, 4.75, 51.58], [-3.02, 3.9, 51.58], [-4.74, 3.03, 50.3], [-3.88, 5.62, 48.72], [-4.74, 3.03, 46.06], [-3.88, 5.62, 44.47], [-5.6, 4.75, 43.19], [-3.02, 3.89, 43.19], [-4.74, 3.03, 41.91], [-3.88, 5.62, 40.32], [-4.74, 3.03, 37.66], [-3.9, 5.62, 36.12], [-5.61, 4.75, 34.81], [-3.03, 3.89, 34.83], [-4.71, 3.04, 33.57], [-3.85, 5.58, 31.98]], "relaxed_positions_A": [[-4.3, 4.3, 6.97], [-6.79, 4.31, 7.09], [-1.81, 4.31, 7.09], [-2.15, 6.46, 8.7], [-2.15, 2.15, 8.69], [-0.0, 2.15, 10.23], [-8.61, 6.46, 10.23], [-4.3, 4.3, 11.74], [0.0, 4.3, 11.74], [-6.46, 4.3, 13.26], [-2.15, 4.3, 13.26], [-6.46, 2.15, 14.78], [-2.15, 2.15, 14.78], [0.0, 2.15, 16.31], [0.0, 6.46, 16.31], [-4.3, 4.3, 17.83], [0.0, 4.3, 17.83], [-6.46, 4.3, 19.35], [-2.15, 4.3, 19.35], [-6.46, 2.15, 20.87], [-6.46, 6.46, 20.87], [0.0, 2.15, 22.39], [0.0, 6.46, 22.39], [-4.3, 4.3, 23.92], [0.0, 4.3, 23.92], [-6.46, 4.29, 25.43], [-2.14, 4.29, 25.44], [-2.15, 6.46, 26.96], [-2.15, 2.15, 27.0], [0.0, 1.79, 28.61], [-8.6, 6.79, 28.56], [-8.58, 4.29, 28.85], [-8.6, 8.61, 6.97], [-2.49, 0.0, 7.09], [-6.11, 0.0, 7.09], [-6.46, 2.16, 8.7], [-6.46, 6.46, 8.69], [-4.3, 6.45, 10.23], [-4.3, 2.16, 10.23], [0.0, 8.61, 11.74], [-4.3, 8.61, 11.74], [-2.15, 0.0, 13.26], [-6.46, 8.61, 13.26], [-2.15, 6.46, 14.78], [-6.46, 6.46, 14.78], [-4.3, 6.46, 16.31], [-4.3, 2.15, 16.31], [0.0, 0.0, 17.83], [-4.3, 0.0, 17.83], [-2.15, 0.0, 19.35], [-6.46, 0.0, 19.35], [-2.15, 6.46, 20.87], [-2.15, 2.15, 20.87], [-4.3, 6.46, 22.39], [-4.3, 2.15, 22.39], [0.0, 0.0, 23.92], [-4.3, 0.0, 23.92], [-2.16, 0.01, 25.44], [-6.45, 0.01, 25.43], [-6.46, 2.15, 26.99], [-6.46, 6.46, 26.94], [-4.32, 6.13, 28.55], [-4.31, 2.52, 28.61], [-4.34, 0.01, 28.85], [-3.02, 8.2, 54.57], [-2.16, 2.17, 52.95], [-3.88, 1.31, 51.68], [-1.3, 0.45, 51.68], [-3.03, 8.2, 50.41], [-2.16, 2.17, 48.82], [-3.02, 8.19, 46.17], [-2.16, 2.17, 44.57], [-3.88, 1.31, 43.29], [-1.3, 0.45, 43.29], [-3.02, 8.2, 42.01], [-2.16, 2.17, 40.42], [-3.02, 8.19, 37.76], [-2.16, 2.17, 36.18], [-3.88, 1.31, 34.9], [-1.3, 0.45, 34.91], [-3.01, 8.19, 33.64], [-2.16, 2.17, 32.01], [-8.19, 1.31, 54.57], [-7.33, 3.9, 52.95], [-0.44, 3.03, 51.68], [-6.47, 2.17, 51.68], [-8.19, 1.31, 50.41], [-7.33, 3.89, 48.82], [-8.19, 1.31, 46.17], [-7.33, 3.89, 44.57], [-0.44, 3.03, 43.29], [-6.47, 2.17, 43.29], [-8.19, 1.31, 42.01], [-7.33, 3.89, 40.42], [-8.19, 1.31, 37.76], [-7.32, 3.88, 36.17], [-0.44, 3.03, 34.9], [-6.47, 2.17, 34.89], [-8.2, 1.3, 33.63], [-7.32, 3.92, 31.97], [-1.3, 4.75, 54.57], [-0.44, 7.34, 52.95], [-2.16, 6.48, 51.68], [-8.19, 5.62, 51.68], [-1.3, 4.76, 50.41], [-0.44, 7.34, 48.82], [-1.3, 4.75, 46.17], [-0.44, 7.34, 44.57], [-2.16, 6.48, 43.29], [-8.19, 5.61, 43.29], [-1.3, 4.75, 42.01], [-0.44, 7.34, 40.42], [-1.3, 4.75, 37.76], [-0.43, 7.33, 36.18], [-2.16, 6.47, 34.92], [-8.18, 5.61, 34.91], [-1.31, 4.76, 33.64], [-0.47, 7.35, 32.07], [-6.47, 6.48, 54.57], [-5.61, 0.45, 52.95], [-7.33, 8.2, 51.68], [-4.75, 7.34, 51.68], [-6.47, 6.48, 50.41], [-5.61, 0.45, 48.82], [-6.47, 6.47, 46.17], [-5.6, 0.45, 44.57], [-7.33, 8.2, 43.29], [-4.75, 7.34, 43.29], [-6.47, 6.48, 42.01], [-5.61, 0.45, 40.42], [-6.47, 6.47, 37.76], [-5.61, 0.45, 36.17], [-7.33, 8.2, 34.9], [-4.75, 7.34, 34.91], [-6.47, 6.47, 33.64], [-5.62, 0.41, 31.97], [-4.75, 3.03, 54.57], [-3.89, 5.62, 52.95], [-5.61, 4.75, 51.68], [-3.03, 3.9, 51.68], [-4.75, 3.03, 50.41], [-3.88, 5.62, 48.82], [-4.74, 3.03, 46.17], [-3.88, 5.62, 44.57], [-5.61, 4.75, 43.29], [-3.02, 3.89, 43.29], [-4.75, 3.03, 42.01], [-3.88, 5.62, 40.42], [-4.74, 3.03, 37.76], [-3.89, 5.61, 36.18], [-5.6, 4.74, 34.9], [-3.02, 3.89, 34.91], [-4.73, 3.03, 33.63], [-3.86, 5.59, 32.07]], "largest_force_eV_per_A": 0.036}, "notes_on_the_results": {"warnings": ["InAs's bare levels, and so the dipole, are those of its partly filled plane, and may be far from a real surface's. So may the line-up, where the crystals hardly bond.", "Alone, the slab of InAs has rearranged, moving an atom of In by 1.2 Å, much as in the joined cell. Its bare levels are that slab's, and the work is measured against it.", "The comparison with measurements had no search of the whole zone, and took every spin–orbit shift from r²SCAN, so it doesn't test how the edges of InAs and BiOBr are found here."], "why_null": "Values of other_endings, valence_offset_eV, conduction_offset_eV, interface_dipole_eV and alignment that aren't known to be sound are left out."}, "run_times": ["structure search with the learned potential PET-MAD and D3 (154 atoms): 288 s on 16 vCPUs (AMD EPYC).", "r²SCAN+rVV10 potentials and edges of a bulk crystal in our DFT code, 2 runs (2 to 6 atoms): 4 to 6 s each on 16 vCPUs (AMD EPYC).", "HSE06 band edges of a bulk crystal in our DFT code, 2 runs (2 to 6 atoms): 6 to 8 s each on 16 vCPUs (AMD EPYC).", "r²SCAN+rVV10 relaxation of a slab in our DFT code, 5 runs (64 to 154 atoms): 64 to 859 s each on 16 vCPUs (AMD EPYC).", "r²SCAN+rVV10 single point of a slab in our DFT code, 2 runs (154 atoms): 434 to 620 s each on 60 vCPUs (AMD EPYC).", "r²SCAN+rVV10 single point of a slab in our DFT code, 3 runs (64 to 90 atoms): 108 to 123 s each on 16 vCPUs (AMD EPYC).", "HSE06 band edges of InAs, at listed points and over the zone, in our DFT code (2 atoms): 9 s on 16 vCPUs (AMD EPYC).", "HSE06 band edges of InAs over the zone, without and with spin–orbit coupling, each started from r²SCAN, in our DFT code (2 atoms): 99 s on 16 vCPUs (Intel Xeon).", "HSE06 band edges of BiOBr, at listed points and over the zone, in our DFT code (6 atoms): 13 s on 16 vCPUs (AMD EPYC).", "HSE06 band edges of BiOBr over the zone, without and with spin–orbit coupling, each started from r²SCAN, in our DFT code (6 atoms): 175 s on 16 vCPUs (Intel Xeon)."]}